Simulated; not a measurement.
{"formula": "Li10N3At", "space_group": "P-6m2", "property": "orbital make-up of the electronic states", "method": {"name": "r²SCAN, with Löwdin's projections of the states", "program": "our DFT code", "known_error": "In our tests on 61 crystals, our DFT code and VASP agreed within 0.05 eV on a centre and 1 point on a share nine times in ten, but another choice of orbitals often changes a share by 10 to 60% of itself, and typically moves a centre by 0.1 eV, or by 0.3 for an early metal's d and 0.7 for a metal's p."}, "notes": ["Our DFT code projects the states on free atoms' orbitals, made orthogonal by Löwdin's method, and our own script averages over energy, so counts and shares are approximate.", "A shell's centre is the mean energy of the middle 80% of its filled states, over all its element's atoms, and its marks are the means around their 10% and 90% points. Its count includes its share of the bonds, so a formally empty shell has one too.", "What a shell has below the lowest energy that is counted, as in the 2s bands of N, O and F, is left out, so its count can be short.", "Energies are from the valence-band top, and states are counted down to −12 eV. A shell may have gaps between its marks, so its centre is a mean and needn't be a level. Weight in a distant band can pull a mark far out, and the centre too.", "The shares of the highest filled and the lowest empty state are means over any states that are degenerate with them. Those within 0.3 eV can differ, since a flatter band nearby can outweigh that state.", "These states are calculated without spin–orbit coupling, which would split At 6p.", "The remaining notes are on the crystal's structure and ground state.", "Nearly all the compounds of At from which the hull is built are copies of like elements' compounds, so a missing competing phase is likelier than usual.", "Spin–orbit coupling, left out unless a result names it, is strong in At. In our r²SCAN tests it raised four astatides' formation energies by 0.2 eV per At atom, lowered KAtF₄'s by as much, and narrowed the astatides' gaps by up to 0.9 eV.", "The gap in r²SCAN is typically 20 to 30% too narrow, by our tests."], "caution": "Some of these results are doubtful; see the notes after them.", "values": {"filled_shells": {"N 2p": {"electrons_per_atom": 4.9, "centre_eV": -0.7, "lower_mark_eV": -1.4, "upper_mark_eV": -0.3}, "At 6p": {"electrons_per_atom": 5.5, "centre_eV": -3.47, "lower_mark_eV": -4.4, "upper_mark_eV": -1.6}}, "shares_within_0.3_eV_of_the_valence_band_top_percent": {"N 2p": 88, "At 6p": 3, "the rest": 9}, "shares_within_0.3_eV_of_the_conduction_band_bottom_percent": {"N 2p": 6, "the rest": 94}, "shares_of_the_highest_filled_state_percent": {"N 2p": 91, "At 6p": 2, "the rest": 8}, "shares_of_the_lowest_empty_state_percent": {"the rest": 100}}, "structure": {"cell": {"a": 7.462, "c": 3.944}, "sites": [["Li", "1a", 0, 0, 0], ["Li", "3j", 0.1595, 0.8405, 0], ["Li", "3j", 0.554, 0.446, 0], ["Li", "3k", 0.8412, 0.1588, 0.5], ["N", "3j", 0.8424, 0.1576, 0], ["At", "1d", "1/3", "2/3", 0.5]], "relaxed_in": "r²SCAN", "starting_structure": "a guess, made by putting other elements into another crystal's structure, with its cell estimated from like compounds, by learned potentials and a fit to DFT's volumes"}, "ground_state": {"method": "r²SCAN", "program": "our DFT code", "energy_above_hull_meV_per_atom": 0, "magnetic_order": "none"}, "notes_on_the_results": {"notes": ["The rest of the states lies in shells that aren't named, such as most elements' outer s, or in no orbital, as between the atoms. At the conduction-band bottom it is so large that the named shells are a poor description. Most metals' empty p shells aren't projected on, so their neighbours' counts and shares take in part of that weight."]}, "run_times": {"this_property": ["Our DFT code, r²SCAN single point with density of states (14 atoms, 112 k-points, 1,134-point k-mesh for the density of states): 18 s on 16 vCPUs (Intel Xeon)."]}}